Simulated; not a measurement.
{"formula": "Sc2PdS", "space_group": "Cmcm", "property": "orbital make-up of the electronic states", "method": {"name": "r²SCAN, with Löwdin's projections of the states", "program": "our DFT code", "known_error": "In our tests on 61 crystals, our DFT code and VASP agreed within 0.05 eV on a centre and 1 point on a share nine times in ten, but another choice of orbitals often changes a share by 10 to 60% of itself, and typically moves a centre by 0.1 eV, or by 0.3 for an early metal's d and 0.7 for a metal's p."}, "notes": ["Our DFT code projects the states on free atoms' orbitals, made orthogonal by Löwdin's method, and our own script averages over energy, so counts and shares are approximate.", "A shell's centre is the mean energy of the middle 80% of its filled states, over all its element's atoms, and its marks are the means around their 10% and 90% points. Its count includes its share of the bonds, so a formally empty shell has one too.", "Energies are from the Fermi level, and states are counted down to −12 eV, or −17 for Sc 3d and S 3p. A shell may have gaps between its marks, so its centre is a mean and needn't be a level. Weight in a distant band can pull a mark far out, and the centre too.", "Densities of states are of both spins, and are converged to about 5%, except beside narrow peaks and in dips. Those at the Fermi level are averaged over about 0.1 eV, so beside a steep edge they take in its tail.", "The rest of the states lies in shells that aren't named, such as most elements' outer s, or in no orbital, as between the atoms. Most metals' empty p shells aren't projected on, so their neighbours' counts and shares take in part of that weight.", "The d shell of Sc is wide enough to take in part of the neighbours' states, so its weight in the filled states and at the Fermi level can be too high."], "values": {"filled_shells": {"Sc 3d": {"electrons_per_atom": 1.8, "centre_eV": -2.68, "lower_mark_eV": -7.0, "upper_mark_eV": -0.2}, "Pd 4d": {"electrons_per_atom": 9.3, "centre_eV": -3.56, "lower_mark_eV": -4.5, "upper_mark_eV": -2.5}, "S 3p": {"electrons_per_atom": 4.8, "centre_eV": -5.37, "lower_mark_eV": -6.6, "upper_mark_eV": -4.1}}, "states_at_the_fermi_level_per_eV_per_atom": 0.49, "mean_states_per_eV_per_atom_in_ranges_from_the_fermi_level": {"−1.5 to 0 eV": 0.38, "−0.3 to 0 eV": 0.58, "0 to 0.3 eV": 0.47, "0 to 1.5 eV": 0.78}, "shares_at_the_fermi_level_percent": {"Sc 3d": 71, "Pd 4d": 6, "S 3p": 3, "the rest": 20}, "states_at_the_fermi_level_per_eV_per_atom_of_its_element": {"Sc 3d": 0.7, "Pd 4d": 0.13, "S 3p": 0.05}}, "structure": {"cell": {"a": 3.601, "b": 21.443, "c": 3.807}, "sites": [["Sc", "4c", 0, 0.0713, 0.25], ["Sc", "4c", 0, 0.3131, 0.25], ["Pd", "4c", 0, 0.4524, 0.25], ["S", "4c", 0, 0.1925, 0.25]], "relaxed_in": "r²SCAN", "starting_structure": "a guess, made by putting other elements into a known structure and scaling its cell"}, "ground_state": {"method": "r²SCAN", "program": "our DFT code", "energy_above_hull_meV_per_atom": 36, "magnetic_order": "none"}, "notes_on_the_results": {"notes": ["Within 1.5 eV of the Fermi level the density of states, per eV and atom and averaged over about 0.1 eV, is highest (1.29) at +1.35 eV. Within 1.5 eV of the Fermi level it is lowest (0.079) at −1.20 eV."]}, "run_times": {"this_property": ["Our DFT code, r²SCAN single point with density of states (8 atoms, 900 k-points, 6,137-point k-mesh for the density of states): 44 s on 16 vCPUs (AMD EPYC)."]}}